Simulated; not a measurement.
{"material": "R-3m GeSb₂Te₄(0001) on C2/c Ta₂O₅(100)", "family": "junctions of semiconductors and insulators", "design": {"substrate": "Ta2O5", "film": "GeSb2Te4", "fit": 1}, "method": "One abrupt interface between two stoichiometric slabs in vacuum, at 0 K, with the film strained to the substrate. Indices are on the axes of each space group's standard setting. Each crystal was relaxed beforehand in r²SCAN+rVV10 in VASP. The learned potential PET-MAD ranked its faces and endings, and with D3 chose the arrangement, and but for magnetic metals and some other magnets set the film's thinning and inner displacements and each slab's far face, which DFT holds as they are. r²SCAN+rVV10 in our DFT code (PAW, 480 eV, dipole correction) relaxed up to 6 Å on each side of the interface, and the same atoms of each slab alone, for up to three pairs of endings. The values are those of the pair with the highest work of separation less the cost of its two cuts, which is the potential's less what the bare slabs gain in DFT. Band edges are those of the unstrained bulk crystals in HSE06, plus any spin–orbit shift, lined up by the atoms' potentials in each slab's middle, and followed to the interface along any field there. The spin–orbit shifts of GeSb₂Te₄ are HSE06's own, on that build. They're how far the whole zone's edges move, against the mean potential, when the coupling is turned on. The spin–orbit shifts of Ta₂O₅ are from r²SCAN in VASP.", "check_against_measurements": {"summary": "The valence offsets were compared with published measurements on 103 pairs, whatever face was measured, and the conduction offsets on 40, many of them derived from measured gaps. They were 0.91 and 0.93 eV off (root mean square). Half of the valence offsets were within 0.38 eV, but 19 missed by over 1 eV, and the worst by 3.9 eV. Sorted afterwards, those with a face that is said to be made neutral by a partly filled plane, or with a warning of a field, did no better than predicting no change, and those with a gap of over 6 eV were about 1.2 eV off. The work and the dipole are unchecked. About a fifth of the library was added after this comparison: most of its magnets, ordered alloys and semimetals, every crystal of over 24 atoms, and those with Pr, Nd or a noble gas.", "properties": {"valence offset": {"bar": "missed, with a mean error in a change of 0.92 eV, against a bar of 0.35 and 1.76 for predicting no change", "least_change_taken_as_resolved": "0.95 eV"}, "conduction offset": {"bar": "missed, with a mean error in a change of 0.70 eV, against a bar of 0.35 and 1.42 for predicting no change", "least_change_taken_as_resolved": "0.95 eV"}}}, "known_limit": "Our DFT code often warns that a k-mesh, which is shifted off Γ, lacks the crystal's symmetry. For 107 bulk crystals with that warning, the HSE06 gaps were within 0.1 eV of VASP's. Its effect on the slabs is untested.", "warnings": ["This is the B form of Ta₂O₅, which is made under pressure, and not the form of usual films.", "GeSb₂Te₄ is a small ordered cell, which stands for a crystal whose mixed atoms are usually disordered. Its gap and band edges may differ from a random one's by a few tenths of an eV.", "Nothing tests how far the two crystals would react in time, or whether this interface could be grown. Other faces, endings or oxygen contents can give very different values."], "caution": "Some of these results are doubtful; see the notes after them.", "substrate": {"formula": "Ta2O5", "space_group": "C2/c", "lattice_lengths_A": [12.798, 4.838, 5.511], "face": "(100)", "cells_in_the_ending": 1, "outer_planes_before_relaxing": "O₂, Ta₂ at 0.8 Å, O₂ at 1.2 Å, O₂ at 2.5 Å", "on_the_relaxed_bare_face": "each element's outermost atom lies at a depth of 0.0 Å for O and 0.8 Å for Ta", "hse06_gap_eV": 4.66, "r2scan_rvv10_gap_without_spin_orbit_coupling_eV": 3.68, "spin_orbit_coupling_included": true, "bare_ionisation_energy_eV": 8.86, "bare_electron_affinity_eV": 4.2}, "film": {"formula": "GeSb2Te4", "space_group": "R-3m", "lattice_lengths_A": [4.26, 4.26, 41.25], "face": "(0001)", "cells_in_the_ending": 1, "outer_planes_before_relaxing": "Te, Sb at 1.7 Å", "on_the_relaxed_bare_face": "each element's outermost atom lies at a depth of 0.0 Å for Te, 1.7 Å for Sb and 5.5 Å for Ge", "note": "The lattice lengths are the unstrained crystal's, and the bare levels the strained film's.", "hse06_gap_eV": 0.12, "r2scan_rvv10_gap_without_spin_orbit_coupling_eV": 0.31, "spin_orbit_coupling_included": true, "bare_ionisation_energy_eV": 4.49, "bare_electron_affinity_eV": 4.37}, "fit": "7 cells of GeSb₂Te₄(0001) on 4 of Ta₂O₅(100), with [5-4-10] along [001], in 106.6 Å² and 266 atoms; the film is strained by −0.9% and −2.2% in the plane and +1.7% along its normal", "values": {"valence_offset_eV": 4.29, "conduction_offset_eV": -0.25, "work_of_separation_J_per_m2": 0.29, "shortest_distance_across_A": 3.12, "interface_dipole_eV": -0.08, "alignment": "straddling (type I), with the lower conduction edge in GeSb₂Te₄ and the higher valence edge in GeSb₂Te₄"}, "standard_errors": {}, "definitions": {"valence_offset_eV": "The film's valence edge less the substrate's.", "conduction_offset_eV": "The film's conduction edge less the substrate's.", "work_of_separation_J_per_m2": "The energy to part the interface into two relaxed slabs, with the film still strained.", "shortest_distance_across_A": "The shortest distance between an atom of the substrate and one of the film.", "interface_dipole_eV": "How far joining raises the film's levels against the substrate's, from where a common vacuum level puts them."}, "search": ["the learned potential PET-MAD, with D3's dispersion, relaxed 32 placings, and has a work of separation of 0.34 J/m² for this one", "Ta₂O₅ ends, before relaxing and in one cell of its face, in O₂, Ta₂ at 0.8 Å, O₂ at 1.2 Å, O₂ at 2.5 Å", "GeSb₂Te₄ ends, before relaxing and in one cell of its face, in Te, Sb at 1.7 Å"], "other_endings": [], "bonding": "shortest distance across 3.12 Å (Te–O, the film's atom first); contacts within 1.17 times their covalent radii and 0.7 Å of both atoms' shortest: none", "structure": {"cell_A": [[0.0, 11.022, 0.0], [-9.676, -5.511, 0.0], [0.0, 0.0, 60.48]], "symbols": "O O Ta Ta O O O O O O Ta Ta O O O O Ta Ta O O O O O O Ta Ta O O O O Ta Ta O O O O O O Ta Ta O O O O Ta Ta O O O O O O Ta Ta O O O O Ta Ta O O O O O O Ta Ta O O O O Ta Ta O O O O O O Ta Ta O O O O Ta Ta O O O O O O Ta Ta O O O O Ta Ta O O O O O O Ta Ta O O O O Ta Ta O O O O O O Ta Ta O O O O Ta Ta O O O O O O Ta Ta O O O O Ta Ta O O O O O O Ta Ta O O O O Ta Ta O O O O O O Ta Ta O O Te Sb Te Ge Te Sb Te Te Sb Te Ge Te Sb Te Te Sb Te Ge Te Sb Te Te Sb Te Ge Te Sb Te Te Sb Te Ge Te Sb Te Te Sb Te Ge Te Sb Te Te Sb Te Ge Te Sb Te Te Sb Te Ge Te Sb Te Te Sb Te Ge Te Sb Te Te Sb Te Ge Te Sb Te Te Sb Te Ge Te Sb Te Te Sb Te Ge Te Sb Te Te Sb Te Ge Te Sb Te Te Sb Te Ge Te Sb Te", "substrate_atoms": 168, "positions_from_the_learned_potential_A": [[-4.7, 5.14, 7.54], [-0.15, 2.39, 7.54], [-3.76, 3.65, 8.35], [-1.08, 0.89, 8.35], [-2.57, 2.12, 8.36], [-2.28, 4.88, 8.36], [-0.5, 0.99, 10.14], [-4.35, 3.74, 10.15], [-2.14, 2.86, 11.48], [-2.7, 0.11, 11.48], [-1.19, 1.34, 11.88], [-3.64, 4.09, 11.88], [-0.35, 5.05, 12.69], [-4.49, 2.29, 12.69], [-2.07, 1.22, 13.8], [-2.77, 3.98, 13.8], [-1.23, 4.94, 14.61], [-3.61, 2.19, 14.61], [-0.27, 3.41, 15.0], [-4.56, 0.66, 15.0], [-2.88, 2.55, 16.35], [-1.96, 5.3, 16.35], [-4.56, 4.44, 17.69], [-0.27, 1.68, 17.69], [-3.61, 2.91, 18.08], [-1.23, 0.15, 18.08], [-2.77, 1.12, 18.89], [-2.07, 3.88, 18.89], [-4.49, 2.8, 20.01], [-0.35, 0.05, 20.01], [-3.64, 0.99, 20.8], [-1.2, 3.74, 20.79], [-2.7, 4.98, 21.22], [-2.14, 2.22, 21.21], [-0.49, 4.11, 22.54], [-4.35, 1.36, 22.56], [-2.28, 0.22, 24.32], [-2.57, 2.98, 24.32], [-1.08, 4.21, 24.32], [-3.76, 1.45, 24.34], [-0.16, 2.71, 25.17], [-4.67, 5.46, 25.1], [-4.7, -0.37, 7.54], [-0.15, 7.9, 7.54], [-3.76, -1.86, 8.35], [-1.08, 6.4, 8.35], [-2.57, 7.63, 8.36], [-2.28, -0.63, 8.36], [-0.5, 6.5, 10.14], [-4.35, -1.77, 10.15], [-2.14, 8.37, 11.48], [-2.7, 5.62, 11.48], [-1.19, 6.85, 11.88], [-3.64, -1.42, 11.88], [-0.35, 10.56, 12.69], [-4.49, 7.8, 12.69], [-2.07, 6.73, 13.8], [-2.77, -1.53, 13.8], [-1.23, -0.57, 14.61], [-3.61, 7.7, 14.61], [-0.27, 8.93, 15.0], [-4.56, 6.17, 15.0], [-2.88, 8.06, 16.35], [-1.96, -0.21, 16.35], [-4.56, -1.07, 17.69], [-0.27, 7.19, 17.69], [-3.61, 8.42, 18.08], [-1.23, 5.66, 18.08], [-2.77, 6.63, 18.89], [-2.07, 9.39, 18.89], [-4.49, 8.31, 20.0], [-0.35, 5.55, 20.01], [-3.63, 6.5, 20.79], [-1.2, 9.26, 20.79], [-2.7, -0.53, 21.21], [-2.14, 7.74, 21.21], [-0.49, 9.64, 22.54], [-4.35, 6.88, 22.53], [-2.25, 5.75, 24.35], [-2.57, 8.51, 24.31], [-1.08, 9.73, 24.32], [-3.75, 6.97, 24.3], [-0.16, 8.2, 25.14], [-4.69, -0.06, 25.18], [-9.54, -0.37, 7.54], [-4.99, 7.9, 7.54], [-8.6, -1.86, 8.35], [-5.92, 6.4, 8.35], [-7.41, -3.39, 8.36], [-7.12, -0.63, 8.36], [-5.33, 6.5, 10.14], [-9.18, -1.77, 10.15], [-6.98, -2.65, 11.48], [-7.54, 5.62, 11.48], [-6.03, 6.85, 11.88], [-8.48, -1.42, 11.88], [-5.19, -0.46, 12.69], [-9.33, -3.22, 12.69], [-6.91, 6.73, 13.8], [-7.6, -1.53, 13.8], [-6.07, -0.57, 14.61], [-8.44, -3.32, 14.61], [-5.11, -2.1, 15.0], [-9.4, -4.85, 15.0], [-7.72, -2.96, 16.35], [-6.8, -0.21, 16.35], [-9.4, -1.07, 17.69], [-5.11, 7.19, 17.69], [-8.44, -2.6, 18.08], [-6.07, 5.66, 18.08], [-7.6, 6.63, 18.89], [-6.91, -1.64, 18.89], [-9.33, -2.71, 20.01], [-5.19, 5.55, 20.01], [-8.48, -4.52, 20.81], [-6.04, -1.76, 20.79], [-7.54, -0.53, 21.21], [-6.97, -3.28, 21.21], [-5.32, -1.39, 22.54], [-9.17, -4.15, 22.57], [-7.12, 5.73, 24.38], [-7.41, -2.51, 24.33], [-5.91, -1.29, 24.32], [-8.59, -4.05, 24.35], [-4.99, -2.82, 25.14], [-9.49, -0.07, 25.12], [-9.54, 5.14, 7.54], [-4.99, 2.39, 7.54], [-8.6, 3.65, 8.35], [-5.92, 0.89, 8.35], [-7.41, 2.12, 8.36], [-7.12, 4.88, 8.36], [-5.33, 0.99, 10.14], [-9.18, 3.74, 10.15], [-6.98, 2.86, 11.48], [-7.54, 0.11, 11.48], [-6.03, 1.34, 11.88], [-8.48, 4.09, 11.88], [-5.19, 5.05, 12.69], [-9.33, 2.29, 12.69], [-6.91, 1.22, 13.8], [-7.6, 3.98, 13.8], [-6.07, 4.94, 14.61], [-8.44, 2.19, 14.61], [-5.11, 3.41, 15.0], [-9.4, 0.66, 15.0], [-7.72, 2.55, 16.35], [-6.8, 5.3, 16.35], [-9.4, 4.44, 17.69], [-5.11, 1.68, 17.69], [-8.44, 2.91, 18.08], [-6.07, 0.15, 18.08], [-7.6, 1.12, 18.89], [-6.91, 3.88, 18.89], [-9.33, 2.8, 20.0], [-5.19, 0.05, 20.01], [-8.47, 0.99, 20.79], [-6.04, 3.75, 20.79], [-7.54, 4.98, 21.21], [-6.98, 2.22, 21.21], [-5.34, 4.11, 22.55], [-9.19, 1.37, 22.53], [-7.09, 0.24, 24.29], [-7.41, 2.98, 24.33], [-5.92, 4.21, 24.32], [-8.6, 1.46, 24.3], [-4.99, 2.71, 25.17], [-9.55, 5.47, 25.16], [-3.98, 0.22, 52.94], [-6.27, 1.0, 51.21], [-5.81, -1.37, 49.17], [-3.96, 0.2, 47.49], [-6.26, 0.98, 45.78], [-4.42, 2.55, 43.74], [-3.95, 0.18, 42.01], [-6.27, 1.0, 38.99], [-5.81, -1.37, 37.27], [-3.96, 0.2, 35.23], [-6.26, 0.98, 33.51], [-4.41, 2.54, 31.87], [-3.92, 0.2, 29.74], [-6.26, 0.98, 28.04], [-6.74, 3.37, 52.94], [-9.03, 4.15, 51.21], [-8.57, 1.78, 49.17], [-6.72, 3.35, 47.49], [-9.02, 4.13, 45.78], [-7.18, 5.7, 43.74], [-6.72, 3.33, 42.01], [-9.04, 4.14, 38.99], [-8.57, 1.78, 37.27], [-6.73, 3.35, 35.23], [-9.03, 4.13, 33.51], [-7.18, 5.71, 31.84], [-6.7, 3.32, 29.81], [-8.96, 4.09, 28.08], [-2.59, 4.16, 52.94], [-4.89, 4.94, 51.21], [-4.43, 2.57, 49.17], [-2.58, 4.13, 47.49], [-4.88, 4.91, 45.78], [-3.03, 6.49, 43.74], [-2.57, 4.12, 42.01], [-4.89, 4.93, 38.99], [-4.42, 2.57, 37.27], [-2.58, 4.14, 35.23], [-4.88, 4.92, 33.51], [-3.03, 6.48, 31.85], [-2.54, 4.11, 29.8], [-4.86, 4.87, 28.13], [-9.51, -4.5, 52.94], [-2.12, 1.79, 51.21], [-1.66, -0.58, 49.17], [-9.49, -4.53, 47.49], [-2.11, 1.76, 45.78], [-0.27, 3.34, 43.74], [-9.48, -4.54, 42.01], [-2.12, 1.78, 38.99], [-1.66, -0.58, 37.27], [-9.49, -4.52, 35.23], [-2.12, 1.77, 33.51], [-0.27, 3.34, 31.87], [-9.45, -4.55, 29.74], [-2.1, 1.74, 28.01], [-5.36, 7.31, 52.94], [-7.65, -2.94, 51.21], [-7.19, 5.72, 49.17], [-5.34, 7.28, 47.49], [-7.64, -2.96, 45.78], [-5.8, -1.38, 43.74], [-5.33, 7.27, 42.01], [-7.65, -2.94, 38.99], [-7.19, 5.71, 37.27], [-5.35, 7.29, 35.23], [-7.65, -2.95, 33.51], [-5.8, -1.38, 31.85], [-5.32, 7.27, 29.77], [-7.6, -2.99, 28.03], [-1.21, 8.1, 52.94], [-3.51, 8.87, 51.21], [-3.04, 6.5, 49.17], [-1.19, 8.07, 47.49], [-3.49, 8.85, 45.78], [-1.65, -0.6, 43.74], [-1.19, 8.06, 42.01], [-3.51, 8.87, 38.99], [-3.04, 6.5, 37.27], [-1.2, 8.07, 35.23], [-3.5, 8.86, 33.51], [-1.65, -0.59, 31.84], [-1.18, 8.07, 29.78], [-3.45, 8.85, 28.05], [-8.12, -0.56, 52.94], [-0.74, 5.72, 51.21], [-0.28, 3.35, 49.17], [-8.11, -0.59, 47.49], [-0.73, 5.7, 45.78], [-8.56, 1.76, 43.74], [-8.1, -0.6, 42.01], [-0.74, 5.72, 38.99], [-0.28, 3.35, 37.27], [-8.11, -0.59, 35.23], [-0.73, 5.71, 33.51], [-8.56, 1.74, 31.86], [-8.07, -0.59, 29.77], [-0.75, 5.7, 28.09]], "relaxed_positions_A": [[-4.7, 5.14, 7.54], [-0.15, 2.39, 7.54], [-3.76, 3.65, 8.35], [-1.08, 0.89, 8.35], [-2.57, 2.12, 8.36], [-2.28, 4.88, 8.36], [-0.5, 0.99, 10.14], [-4.35, 3.74, 10.15], [-2.14, 2.86, 11.48], [-2.7, 0.11, 11.48], [-1.19, 1.34, 11.88], [-3.64, 4.09, 11.88], [-0.35, 5.05, 12.69], [-4.49, 2.29, 12.69], [-2.07, 1.22, 13.8], [-2.77, 3.98, 13.8], [-1.23, 4.94, 14.61], [-3.61, 2.19, 14.61], [-0.27, 3.41, 15.0], [-4.56, 0.66, 15.0], [-2.88, 2.55, 16.35], [-1.96, 5.3, 16.35], [-4.56, 4.44, 17.69], [-0.27, 1.68, 17.69], [-3.61, 2.91, 18.08], [-1.23, 0.15, 18.08], [-2.77, 1.12, 18.89], [-2.07, 3.88, 18.89], [-4.49, 2.81, 20.0], [-0.35, 0.06, 20.0], [-3.65, 1.02, 20.83], [-1.19, 3.77, 20.81], [-2.7, 5.0, 21.2], [-2.13, 2.24, 21.2], [-0.49, 4.12, 22.55], [-4.33, 1.37, 22.57], [-2.26, 0.24, 24.27], [-2.56, 3.01, 24.29], [-1.07, 4.24, 24.34], [-3.74, 1.48, 24.37], [-0.16, 2.72, 25.16], [-4.62, 5.46, 25.08], [-4.7, -0.37, 7.54], [-0.15, 7.9, 7.54], [-3.76, -1.86, 8.35], [-1.08, 6.4, 8.35], [-2.57, 7.63, 8.36], [-2.28, -0.63, 8.36], [-0.5, 6.5, 10.14], [-4.35, -1.77, 10.15], [-2.14, 8.37, 11.48], [-2.7, 5.62, 11.48], [-1.19, 6.85, 11.88], [-3.64, -1.42, 11.88], [-0.35, 10.56, 12.69], [-4.49, 7.8, 12.69], [-2.07, 6.73, 13.8], [-2.77, -1.53, 13.8], [-1.23, -0.57, 14.61], [-3.61, 7.7, 14.61], [-0.27, 8.93, 15.0], [-4.56, 6.17, 15.0], [-2.88, 8.06, 16.35], [-1.96, -0.21, 16.35], [-4.56, -1.07, 17.69], [-0.27, 7.19, 17.69], [-3.61, 8.42, 18.08], [-1.23, 5.66, 18.08], [-2.77, 6.63, 18.89], [-2.07, 9.39, 18.89], [-4.49, 8.32, 20.0], [-0.35, 5.56, 20.0], [-3.64, 6.52, 20.81], [-1.19, 9.28, 20.81], [-2.7, -0.51, 21.2], [-2.13, 7.75, 21.2], [-0.47, 9.64, 22.54], [-4.34, 6.88, 22.54], [-2.21, 5.78, 24.32], [-2.56, 8.53, 24.27], [-1.06, 9.74, 24.32], [-3.73, 7.0, 24.32], [-0.16, 8.2, 25.11], [-4.66, -0.06, 25.16], [-9.54, -0.37, 7.54], [-4.99, 7.9, 7.54], [-8.6, -1.86, 8.35], [-5.92, 6.4, 8.35], [-7.41, -3.39, 8.36], [-7.12, -0.63, 8.36], [-5.33, 6.5, 10.14], [-9.18, -1.77, 10.15], [-6.98, -2.65, 11.48], [-7.54, 5.62, 11.48], [-6.03, 6.85, 11.88], [-8.48, -1.42, 11.88], [-5.19, -0.46, 12.69], [-9.33, -3.22, 12.69], [-6.91, 6.73, 13.8], [-7.6, -1.53, 13.8], [-6.07, -0.57, 14.61], [-8.44, -3.32, 14.61], [-5.11, -2.1, 15.0], [-9.4, -4.85, 15.0], [-7.72, -2.96, 16.35], [-6.8, -0.21, 16.35], [-9.4, -1.07, 17.69], [-5.11, 7.19, 17.69], [-8.44, -2.6, 18.08], [-6.07, 5.66, 18.08], [-7.6, 6.63, 18.89], [-6.91, -1.64, 18.89], [-9.32, -2.7, 20.01], [-5.18, 5.56, 20.0], [-8.48, -4.49, 20.83], [-6.03, -1.74, 20.81], [-7.53, -0.52, 21.2], [-6.97, -3.27, 21.2], [-5.3, -1.39, 22.53], [-9.15, -4.15, 22.58], [-7.09, 5.76, 24.38], [-7.4, -2.49, 24.28], [-5.9, -1.27, 24.32], [-8.57, -4.02, 24.38], [-5.0, -2.82, 25.11], [-9.43, -0.07, 25.1], [-9.54, 5.14, 7.54], [-4.99, 2.39, 7.54], [-8.6, 3.65, 8.35], [-5.92, 0.89, 8.35], [-7.41, 2.12, 8.36], [-7.12, 4.88, 8.36], [-5.33, 0.99, 10.14], [-9.18, 3.74, 10.15], [-6.98, 2.86, 11.48], [-7.54, 0.11, 11.48], [-6.03, 1.34, 11.88], [-8.48, 4.09, 11.88], [-5.19, 5.05, 12.69], [-9.33, 2.29, 12.69], [-6.91, 1.22, 13.8], [-7.6, 3.98, 13.8], [-6.07, 4.94, 14.61], [-8.44, 2.19, 14.61], [-5.11, 3.41, 15.0], [-9.4, 0.66, 15.0], [-7.72, 2.55, 16.35], [-6.8, 5.3, 16.35], [-9.4, 4.44, 17.69], [-5.11, 1.68, 17.69], [-8.44, 2.91, 18.08], [-6.07, 0.15, 18.08], [-7.6, 1.12, 18.89], [-6.91, 3.88, 18.89], [-9.32, 2.81, 20.0], [-5.19, 0.06, 20.0], [-8.48, 1.01, 20.81], [-6.03, 3.77, 20.81], [-7.53, 5.0, 21.2], [-6.97, 2.24, 21.2], [-5.33, 4.12, 22.55], [-9.19, 1.37, 22.53], [-7.06, 0.27, 24.22], [-7.4, 3.01, 24.29], [-5.9, 4.23, 24.35], [-8.57, 1.48, 24.31], [-4.99, 2.71, 25.16], [-9.52, 5.47, 25.15], [-4.02, 0.19, 52.93], [-6.32, 0.97, 51.21], [-5.85, -1.4, 49.17], [-4.0, 0.17, 47.49], [-6.3, 0.95, 45.77], [-4.46, 2.52, 43.73], [-4.0, 0.15, 42.01], [-6.32, 0.96, 38.99], [-5.85, -1.4, 37.26], [-4.01, 0.17, 35.22], [-6.31, 0.95, 33.51], [-4.46, 2.49, 31.84], [-3.97, 0.17, 29.73], [-6.33, 0.94, 28.03], [-6.79, 3.34, 52.93], [-9.08, 4.12, 51.21], [-8.62, 1.75, 49.17], [-6.77, 3.32, 47.49], [-9.07, 4.09, 45.77], [-7.23, 5.67, 43.73], [-6.76, 3.3, 42.01], [-9.08, 4.11, 38.99], [-8.62, 1.75, 37.26], [-6.77, 3.32, 35.22], [-9.07, 4.1, 33.51], [-7.23, 5.67, 31.79], [-6.75, 3.29, 29.83], [-9.0, 4.06, 28.09], [-2.64, 4.13, 52.93], [-4.93, 4.91, 51.21], [-4.47, 2.54, 49.17], [-2.62, 4.1, 47.49], [-4.92, 4.88, 45.77], [-3.08, 6.46, 43.73], [-2.62, 4.09, 42.01], [-4.93, 4.9, 38.99], [-4.47, 2.53, 37.26], [-2.63, 4.11, 35.22], [-4.93, 4.89, 33.51], [-3.08, 6.44, 31.81], [-2.59, 4.07, 29.81], [-4.92, 4.83, 28.13], [-9.55, -4.53, 52.93], [-2.17, 1.76, 51.21], [-1.71, -0.61, 49.17], [-9.53, -4.56, 47.49], [-2.16, 1.73, 45.77], [-0.32, 3.31, 43.73], [-9.53, -4.57, 42.01], [-2.17, 1.75, 38.99], [-1.71, -0.61, 37.26], [-9.54, -4.55, 35.22], [-2.16, 1.74, 33.51], [-0.31, 3.3, 31.83], [-9.48, -4.58, 29.73], [-2.16, 1.71, 27.99], [-5.4, 7.28, 52.93], [-7.7, -2.97, 51.21], [-7.24, 5.68, 49.17], [-5.39, 7.25, 47.49], [-7.69, -2.99, 45.77], [-5.84, -1.42, 43.73], [-5.38, 7.24, 42.01], [-7.7, -2.97, 38.99], [-7.23, 5.68, 37.26], [-5.39, 7.26, 35.22], [-7.69, -2.98, 33.51], [-5.85, -1.41, 31.82], [-5.36, 7.24, 29.75], [-7.63, -3.03, 27.99], [-1.26, 8.06, 52.93], [-3.55, 8.84, 51.21], [-3.09, 6.47, 49.17], [-1.24, 8.04, 47.49], [-3.54, 8.82, 45.77], [-1.7, -0.63, 43.73], [-1.23, 8.02, 42.01], [-3.55, 8.84, 38.99], [-3.09, 6.47, 37.26], [-1.24, 8.04, 35.22], [-3.54, 8.83, 33.51], [-1.7, -0.62, 31.79], [-1.23, 8.03, 29.8], [-3.46, 8.8, 28.03], [-8.17, -0.6, 52.93], [-0.79, 5.69, 51.21], [-0.33, 3.32, 49.17], [-8.15, -0.62, 47.49], [-0.78, 5.67, 45.77], [-8.61, 1.73, 43.73], [-8.14, -0.64, 42.01], [-0.79, 5.69, 38.99], [-0.32, 3.32, 37.26], [-8.16, -0.62, 35.22], [-0.78, 5.68, 33.51], [-8.61, 1.7, 31.83], [-8.13, -0.62, 29.76], [-0.81, 5.65, 28.09]], "largest_force_eV_per_A": 0.022}, "notes_on_the_results": {"warnings": ["Spin–orbit coupling may close or invert GeSb₂Te₄'s gap, so its edges may be out by a few tenths of an eV.", "The comparison with measurements had no search of the whole zone, and took every spin–orbit shift from r²SCAN, so it doesn't test how the edges of GeSb₂Te₄ are found here."]}, "run_times": ["structure search with the learned potential PET-MAD and D3 (266 atoms): 752 s on 16 vCPUs (AMD EPYC).", "r²SCAN+rVV10 potentials and edges of a bulk crystal in our DFT code, 2 runs (7 to 14 atoms): 9 to 18 s each on 16 vCPUs (Intel Xeon).", "HSE06 band edges of a bulk crystal in our DFT code, 2 runs (7 to 14 atoms): 10 to 31 s each on 16 vCPUs (AMD EPYC).", "r²SCAN+rVV10 relaxation of a slab in our DFT code, 3 runs (98 to 266 atoms): 79 to 1,317 s each on 16 vCPUs (Intel Xeon).", "r²SCAN+rVV10 single point of a slab in our DFT code, 3 runs (98 to 266 atoms): 63 to 781 s each on 16 vCPUs (AMD EPYC, Intel Xeon).", "HSE06 band edges of Ta₂O₅, at listed points and over the zone, in our DFT code (14 atoms): 20 s on 16 vCPUs (AMD EPYC).", "HSE06 band edges of GeSb₂Te₄, at listed points and over the zone, in our DFT code (7 atoms): 35 s on 16 vCPUs (Intel Xeon).", "HSE06 band edges of GeSb₂Te₄ over the zone, without and with spin–orbit coupling, each started from r²SCAN, in our DFT code (7 atoms): 131 s on 16 vCPUs (Intel Xeon)."]}